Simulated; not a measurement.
{"material": "P2₁3 RhSi(110) on F-43m CdTe(110)", "family": "metals on semiconductors and insulators", "design": {"substrate": "CdTe", "film": "RhSi", "fit": 1}, "method": "One abrupt interface between two stoichiometric slabs in vacuum, at 0 K, with the film strained to the substrate. Indices are on the axes of each space group's standard setting. Each crystal was relaxed beforehand in r²SCAN+rVV10 in VASP. The learned potential PET-MAD ranked its faces and endings, and with D3 chose the arrangement, and but for magnetic metals and some other magnets set the film's thinning and inner displacements and each slab's far face, which DFT holds as they are. r²SCAN+rVV10 in our DFT code (PAW, 480 eV, dipole correction) relaxed up to 6 Å on each side of the interface, and the same atoms of each slab alone, for up to three pairs of endings. The values are those of the pair with the highest work of separation less the cost of its two cuts, which is the potential's less what the bare slabs gain in DFT. Band edges are those of the unstrained bulk crystals in HSE06, plus any spin–orbit shift from r²SCAN in VASP, lined up by the atoms' potentials in each slab's middle, and followed to the interface along any field there.", "check_against_measurements": {"summary": "The barriers were compared with published measurements on 249 pairs, whatever face was measured and with a pair's two barriers related by its measured gap, and were 0.45 eV off for electrons and 0.53 for holes (root mean square), with the largest misses on wide gaps. Their differences between two substrates under one metal beat predicting none, though for electrons only narrowly without the gaps of over 5 eV, but those between two metals on one substrate didn't: they were 0.44 eV off against 0.38, though 70% of those measured at 0.2 eV or more had the right sign. The works were compared with those of 62 pairs, mostly from liquid drops on ceramics or glass and then raised by 28% (the median by which the solid metals' calculated surface energies exceed their liquids' measured surface tensions), and were 0.76 J/m² too high on average, most of all on nitrides, SiC and diamond, and their differences were worse than predicting none (1.04 against 0.54 J/m²). The dipole is unchecked. Where two metals' barriers were calculated to differ by 0.65 eV or more, the measured difference was typically a third of that, so a ranking of metals is the calculation's, and may not hold in real contacts. The 25 electron barriers that were calculated at 0.6 eV or less, with 1.5 eV or more for holes, were 0.5 eV too low on average. About a fifth of the library was added after this comparison: most of its magnets, ordered alloys and semimetals, every crystal of over 24 atoms, and those with Pr, Nd or a noble gas. Eleven electron barriers with those metals, seven of them Cr's, were then 0.77 eV off, or 0.43 without Cr on BN, which was 2.2 eV too low. Three more were stopped unfinished.", "properties": {"electron barrier": {"bar": "missed, with an error in a change of substrate of 0.63 eV, against a bar of 0.40 and 1.31 for predicting no change", "least_change_taken_as_resolved": "0.65 eV"}, "hole barrier": {"bar": "missed, with an error in a change of substrate of 0.80 eV, against a bar of 0.40 and 1.71 for predicting no change", "least_change_taken_as_resolved": "0.8 eV"}}, "failed": {"a barrier's change between two metals on one substrate": "an error of 0.44 eV, against a bar of 0.40 and 0.38 for predicting no change", "work of separation": "an error in a change of 1.04 J/m², against a bar of 0.45 and 0.54 for predicting no change"}}, "known_limit": "Against measurements of liquid metals on crystals with a gap, this method's works of separation did worse than predicting no change. They are those of ideal, clean faces, and can be many times the measured ones, above all on diamond, SiC and nitrides. Our DFT code often warns that a k-mesh, which is shifted off Γ, lacks the crystal's symmetry. For 107 bulk crystals with that warning, the HSE06 gaps were within 0.1 eV of VASP's. Its effect on the slabs is untested.", "warnings": ["Nothing tests how far the two crystals would react in time, or whether this interface could be grown. Other faces, endings or oxygen contents can give very different values."], "caution": "Some of these results are doubtful; see the notes after them.", "substrate": {"formula": "CdTe", "space_group": "F-43m", "lattice_lengths_A": [6.527, 6.527, 6.527], "face": "(110)", "cells_in_the_ending": 1, "outer_planes_before_relaxing": "CdTe, CdTe at 2.3 Å", "on_the_relaxed_bare_face": "each element's outermost atom lies at a depth of 0.0 Å for Te and 0.8 Å for Cd", "hse06_gap_eV": 1.29, "r2scan_rvv10_gap_without_spin_orbit_coupling_eV": 1.17, "spin_orbit_coupling_included": true, "bare_ionisation_energy_eV": 5.45, "bare_electron_affinity_eV": 4.16}, "film": {"formula": "RhSi", "space_group": "P2_13", "lattice_lengths_A": [4.678, 4.678, 4.678], "face": "(110)", "cells_in_the_ending": 1, "outer_planes_before_relaxing": "Si, RhSi at 0.6 Å, Rh at 1.2 Å, Rh at 1.6 Å", "on_the_relaxed_bare_face": "each element's outermost atom lies at a depth of 0.0 Å for Si and 0.5 Å for Rh", "note": "The lattice lengths are the unstrained crystal's, and the bare levels the strained film's.", "bare_work_function_eV": 5.1}, "fit": "1 cell of RhSi(110) on 1 of CdTe(110), with [001] along [1-10], in 30.1 Å² and 52 atoms; the film is strained by −1.3% and −1.3% in the plane and +1.4% along its normal", "values": {"electron_barrier_eV": -0.04, "hole_barrier_eV": 1.33, "work_of_separation_J_per_m2": 0.93, "shortest_distance_across_A": 2.49, "interface_dipole_eV": 0.99}, "standard_errors": {"electron_barrier_eV": 0.2, "hole_barrier_eV": 0.2, "interface_dipole_eV": 0.2}, "definitions": {"electron_barrier_eV": "The substrate's conduction edge less the Fermi level.", "hole_barrier_eV": "The Fermi level less the substrate's valence edge.", "work_of_separation_J_per_m2": "The energy to part the interface into two relaxed slabs, with the film still strained.", "shortest_distance_across_A": "The shortest distance between an atom of the substrate and one of the film.", "interface_dipole_eV": "How far joining raises the film's levels against the substrate's, from where a common vacuum level puts them.", "standard_errors": "Rough allowances for tied endings, a field in a slab, charge in r²SCAN's bands or a semimetal's gap on the k-mesh. They aren't statistical, and leave out the method's own error."}, "search": ["the learned potential PET-MAD, with D3's dispersion, relaxed 32 placings, and has a work of separation of 1.04 J/m² for this one", "CdTe ends, before relaxing and in one cell of its face, in CdTe, CdTe at 2.3 Å", "RhSi ends, before relaxing and in one cell of its face, in Si, RhSi at 0.6 Å, Rh at 1.2 Å, Rh at 1.6 Å", "RhSi is chiral, and the search may have laid it in either hand"], "other_endings": [], "bonding": "shortest distance across 2.49 Å (Si–Te, the film's atom first); contacts within 1.17 times their covalent radii and 0.7 Å of both atoms' shortest: Si–Te 3.3 per nm² at 2.49 Å, Si–Cd 3.3 per nm² at 2.69 Å, Rh–Cd 6.6 per nm² at 2.70–3.01 Å, Rh–Te 3.3 per nm² at 2.78 Å", "structure": {"cell_A": [[4.615, 0.0, 0.0], [0.0, 6.527, 0.0], [0.0, 0.0, 50.4]], "symbols": "Cd Te Cd Te Cd Te Cd Te Cd Te Cd Te Cd Te Cd Te Cd Te Cd Te Si Rh Si Rh Rh Rh Si Si Si Rh Si Rh Rh Rh Si Si Si Rh Si Rh Rh Rh Si Si Si Rh Si Rh Rh Rh Si Si", "substrate_atoms": 20, "positions_from_the_learned_potential_A": [[2.3, 3.73, 8.4], [4.61, 5.04, 7.59], [4.61, 6.46, 10.01], [2.3, 1.58, 10.14], [2.31, 3.26, 12.4], [0.0, 4.9, 12.4], [0.0, 6.53, 14.71], [2.31, 1.63, 14.71], [2.31, 3.26, 17.02], [0.0, 4.9, 17.02], [0.0, 0.0, 19.33], [2.31, 1.63, 19.33], [2.31, 3.26, 21.64], [0.0, 4.9, 21.64], [0.0, 0.0, 23.94], [2.31, 1.63, 23.94], [2.36, 3.43, 26.06], [0.06, 4.98, 26.36], [3.76, 5.55, 29.02], [2.65, 1.49, 28.17], [3.69, 6.23, 42.81], [1.4, 5.63, 42.27], [2.72, 3.64, 42.22], [0.36, 3.12, 41.59], [2.74, 1.42, 41.39], [3.65, 5.38, 40.56], [0.47, 0.87, 40.83], [1.31, 4.7, 40.03], [3.63, 3.03, 39.62], [1.37, 2.4, 38.99], [2.77, 0.41, 38.99], [0.45, 6.32, 38.32], [2.76, 4.68, 37.95], [3.67, 2.07, 37.33], [0.49, 4.09, 37.33], [1.34, 1.43, 36.72], [3.65, 6.33, 36.28], [1.36, 5.69, 35.66], [2.79, 3.67, 35.67], [0.44, 3.08, 35.02], [2.75, 1.44, 34.68], [3.68, 5.37, 33.99], [0.46, 0.82, 34.03], [1.32, 4.72, 33.39], [3.62, 3.04, 32.97], [1.35, 2.35, 32.42], [2.76, 0.36, 32.19], [0.4, 6.31, 31.57], [2.67, 4.64, 31.41], [3.69, 2.16, 30.67], [0.47, 4.06, 30.79], [1.25, 1.48, 30.21]], "relaxed_positions_A": [[2.3, 3.73, 8.4], [4.61, 5.04, 7.59], [4.61, 6.46, 10.01], [2.3, 1.58, 10.14], [2.31, 3.26, 12.4], [0.0, 4.9, 12.4], [0.0, 6.53, 14.71], [2.31, 1.63, 14.71], [2.31, 3.26, 17.02], [0.0, 4.9, 17.02], [0.0, 0.0, 19.33], [2.31, 1.63, 19.33], [2.31, 3.26, 21.64], [0.0, 4.9, 21.64], [0.0, 0.0, 23.94], [2.31, 1.63, 23.94], [2.37, 3.46, 26.07], [0.07, 5.0, 26.35], [3.64, 5.54, 29.05], [2.66, 1.51, 28.16], [3.69, 6.24, 42.83], [1.4, 5.63, 42.3], [2.72, 3.64, 42.24], [0.36, 3.12, 41.61], [2.74, 1.42, 41.41], [3.65, 5.39, 40.58], [0.47, 0.87, 40.85], [1.31, 4.7, 40.06], [3.63, 3.03, 39.64], [1.37, 2.4, 39.01], [2.77, 0.41, 39.02], [0.45, 6.32, 38.34], [2.76, 4.68, 37.98], [3.67, 2.07, 37.36], [0.49, 4.09, 37.35], [1.34, 1.43, 36.74], [3.65, 6.33, 36.3], [1.36, 5.69, 35.69], [2.8, 3.67, 35.69], [0.45, 3.07, 35.05], [2.75, 1.43, 34.68], [3.68, 5.37, 34.0], [0.46, 0.83, 34.03], [1.34, 4.72, 33.41], [3.62, 3.05, 32.98], [1.35, 2.38, 32.41], [2.79, 0.37, 32.21], [0.43, 6.32, 31.6], [2.67, 4.65, 31.41], [3.69, 2.16, 30.66], [0.46, 4.08, 30.8], [1.24, 1.48, 30.2]], "largest_force_eV_per_A": 0.033}, "notes_on_the_results": {"warnings": ["The Fermi level has reached r²SCAN's own conduction band, whose carriers hold it back, so the barriers are less sure. The edges are read just behind the relaxed atoms.", "A negative barrier's size isn't reliable, since the edges were corrected after the charge had settled, and the k-mesh misses the band's extremum. It means that there is little or no barrier, and that the other is about the gap.", "The joined cell has rearranged, moving an atom of Cd in CdTe by 1.5 Å, and another search could end elsewhere."]}, "run_times": ["structure search with the learned potential PET-MAD and D3 (52 atoms): 93 s on 16 vCPUs (Intel Xeon).", "r²SCAN+rVV10 potentials and edges of a bulk crystal in our DFT code (2 atoms): 4 s on 16 vCPUs (AMD EPYC).", "HSE06 band edges of a bulk crystal in our DFT code (2 atoms): 9 s on 16 vCPUs (AMD EPYC).", "r²SCAN+rVV10 relaxation of a slab in our DFT code, 3 runs (20 to 52 atoms): 17 to 250 s each on 16 vCPUs (AMD EPYC).", "r²SCAN+rVV10 single point of a slab in our DFT code, 3 runs (20 to 52 atoms): 50 to 115 s each on 16 vCPUs (AMD EPYC, Intel Xeon)."]}